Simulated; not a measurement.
{"film": "amorphous Al–Sn–Zn oxide (Al:Sn:Zn = 1:2:4)", "defect": "one H in an oxygen vacancy", "series": "Single H atoms in oxygen vacancies in amorphous Al–Sn–Zn oxide (Al:Sn:Zn = 1:2:4), from site to site", "method": "Plane-wave PAW DFT in our DFT code, at the one k-point (¼, ¼, ¼) and at the film's own fixed lattice. r²SCAN found the structures, with the middle of a smooth cutoff at 330 eV in the searches and then at 540 eV. HSE06, DD-PBE0 and HISS are single points at those structures, at 510 eV. DD-PBE0 has 1/ε∞ = 0.287 of exact exchange, by the film's calculated ε∞, and HISS is a double range-separated hybrid. An even number of electrons was relaxed without spin, and then tested for a lower magnetic state in r²SCAN, but in the hybrids only at saddles with a narrow gap. \"HSE06, relaxed\" is no single point, but has each structure converged again in HSE06. At each charge DFT relaxed starting structures about the site, and for a full shell that stayed there a learned potential proposed more. The lowest form at the site was taken, which needn't be the lowest in the cell. Where hops were searched, it then settled, step by step, into any lower minimum that it reaches with its electrons kept, either over less than 0.2 eV or, if that minimum is no hop away, by a way no higher than its lowest hop. Values are for the settled form unless they say otherwise. Only forms with the H on metal were searched, and a hydroxyl beside trapped electrons may lie lower, as one did by 1.1 eV in r²SCAN in a cell of amorphous SnO₂. Further electrons count as the defect's if a metal within 4.2 Å of the H has a good share of them, so their trap may be a new bond beside it. Some starts at −1 moved metals, an O or the H by 1 to 3 Å to make room for one, and how fast such a form arises is unknown. The learned potential followed up only the first round of those starts, and only where that gave a new or lower form. A hop moves an O or H by over 1.5 Å to another site, or changes what an H is bonded to. It keeps any trapped electrons at every minimum and saddle on its way, and in r²SCAN has a barrier back of at least 0.15 eV. Its barrier is r²SCAN's highest saddle over the start, with no zero-point energy or correction for images. Where it has several, those within 0.1 eV of that one were tested too, and some lower ones, as where its prefactor is large. Its rate adds the waiting time over any of them that lengthens the wait by a quarter or more in some method. An untested one may still be the slowest. A rate is along that one way, and counts no time in any minimum but the start. A hop's end may fall further. A single hop may be undone, so these aren't the activation energies of diffusion. Climbing-image nudged elastic bands (NEBs) ran towards the likeliest neighbouring minima. A saddle was sought at each hump, and any that converged was relaxed down both sides, until saddles, or NEBs with no hump, joined the two ends, or a few rounds had run. The lowest hops found are given, with each sort of end in turn. Rates are from harmonic transition-state theory with quantum modes and no thermal expansion, times Skodje and Truhlar's tunnelling factor for a parabolic barrier. A prefactor is one saddle's rate divided by exp(−barrier/kT), so it includes the zero-point energy, which the barrier leaves out. Every method's rate has r²SCAN's prefactor, in which any other mode within 15 cm⁻¹ of zero counts as 15. The modes are the whole cell's, at the lower cutoff. Structures and charges are r²SCAN's. A metal counts as bonded to O and to H within 2.35 and 2.2 Å for Al, 2.6 and 2.35 Å for Sn and 2.5 and 2.25 Å for Zn. A bond to O is broken or made if it passes that by 0.15 Å on both sides. Coordinates are in Å from the O, the vacant site, the H or the middle of two H.", "film's_making": "The film is modelled by 6 cubic and periodic cells of 165 atoms, with no surface and no hydrogen of their own. They're fully oxidised (Al at +3, Sn at +4, Zn at +2), so no cation dopes them, and they have no carriers. A learned potential cooled each from a melt, at 30 K/ps from 1,900 to 700 K, at no pressure. Its cations began mixed at random, and cells so small can't show whether they would separate. r²SCAN relaxed the cells to zero pressure, though a cube keeps a shear stress, mostly of 1 to 2 GPa, and aged them: it put a vacancy (neutral, and +2) or a proton at each O, or a hydride beside each metal atom, relaxed, undid that and relaxed again, and kept forms that were over 0.04 eV lower with no O–O or metal–metal bond. A wider search can still find lower ones. A sputtered or ALD film isn't made so, and its structure may differ.", "known_errors": "A random sample of defects was repeated, across some tens of amorphous oxides of In or Sn with various other cations. At the same structures, 55 r²SCAN barriers differed in VASP by 0.04 eV (root mean square; 5% of their mean). Against the RPA at the same structures, 227 barriers differed by 14% of their mean in r²SCAN, 8% in HSE06, 7% in DD-PBE0 and 18% in HISS (root mean squares). On average r²SCAN's were 7% lower, and HISS's 7% higher. The following tests are of the same methods in amorphous In–Ga–Zn oxides, and not in this film. At 34 sites r²SCAN's search was repeated with twice the effort and another seed. Of their 50 lowest barriers, 37 stayed within 0.05 eV. The rest moved by a median of 24%, and three several-fold, mostly as the defect began in another form. At the full cutoff and with opposite finite differences, 12 hops' r²SCAN prefactors moved by 0.08 of a decade (root mean square; 20%), but the harmonic approximation itself wasn't tested. Converged again in cells eight times as large, in r²SCAN at the lower cutoff, 61 barriers moved by 0.10 eV (root mean square; 12% of their mean), and most where the defect rearranges the film widely. Nine more had saddles whose filled level lay over r²SCAN's conduction edge or within 0.3 eV of it, and at least four of those ionised. Even with their electrons kept at the defect, the nine fell by 25% on average (17% in HSE06 at those structures), and two by over 75%.", "lab_check": "Nothing that this method gives for defects in this film has been checked against measurements. Against six measured amorphous oxides with Sn or Mg, HSE06's gaps were on average 31% too narrow, and HISS's and DD-PBE0's 12 and 15% off (root mean squares). What follows is of the same method in oxides of In, Ga and Zn alone. We found no measured barrier or rate that is known to be this defect's, so these values are unchecked. Models of films' anneals and transistors' drift that were built on like calculations have missed their tests against measurements.", "cell": {"atoms": "Al10 Sn20 Zn40 O95", "side_Å": 12.63, "film's_density_g/cm³": 5.56}, "site": "cell 1, site 97 (AlSnZn), an O that was chosen at random, apart from its cell's others", "charges": [{"charge": "+1", "start": {"vacant_O_site_in_the_perfect_film": {"its_metals_(and_how_many_O_each_has)": "Al at 1.76 Å (4 O), Zn at 2.03 Å (5 O), Sn at 2.04 Å (6 O)", "Bader_charge_e": -1.46, "electron's_potential_energy_over_the_mean_at_O_eV": -0.04}, "hydrogen_is": "H on metal", "hydrogen": [{"nearest_O_Å": 2.614, "its_metals": "Sn at 1.78 Å (5 O)", "Bader_charge_e": -0.44}]}, "search": "101 relaxations at neighbouring places, 53 NEBs and 58 saddles", "ionising": "It can give electrons to the conduction band, as it becomes a hydroxyl. In r²SCAN the lowest such way found has its top 2.84 eV over the start. That is only an upper bound, and has no rate, since the band lies well over its true edge at this k-point.", "hops": [{"hop": "from H on metal to a hydroxyl", "saddles_on_the_way": 1, "H_moves_Å": [1.73], "film's_change": {"furthest_move": "Zn by 0.68 Å", "move_over_0.5_Å": "1 Zn and 1 O", "bonds_broken": "1 Zn–O", "bonds_made": "1 Zn–O"}, "saddle": {"its_unstable_mode_moves_most": "H", "hydrogen": [{"nearest_O_Å": 1.427, "next_O_Å": 2.6, "between_those_O_Å": 3.06, "nearest_O's_metals": "Zn at 1.95 Å (4 O), Zn at 1.98 Å (4 O), Sn at 2.16 Å (6 O)", "its_metals": "Sn at 2.18 Å (5 O)", "Bader_charge_e": 0.08}], "atoms_within_3.5_Å_of_the_moving_H_xyz": "H 0.00 0.00 0.00; O 0.79 1.03 -0.60; Sn -1.13 -1.70 0.77; Zn 0.76 0.04 -2.31; O 0.47 0.81 2.43; Al 1.46 -0.58 2.08; Zn -0.42 2.56 -0.58; O 2.58 -0.24 0.78; Zn -1.54 1.42 1.72; O -2.19 1.73 -0.43; Zn -2.43 0.08 -1.58; O 0.66 -2.17 1.92; O 1.90 -1.43 -2.00; O -1.12 0.18 -2.99; O -0.10 -3.19 -0.28; Sn 2.79 1.64 -0.09; O -2.47 -0.29 2.10; O -2.76 -1.63 -0.59; O -0.32 3.03 1.36", "imaginary_wavenumber_cm⁻¹": 1397}, "end": {"hydrogen_is": "a hydroxyl", "hydrogen": [{"nearest_O_Å": 0.975, "next_O_Å": 2.16, "between_those_O_Å": 2.59, "nearest_O's_metals": "Zn at 2.02 Å (4 O), Zn at 2.06 Å (4 O), Sn at 2.18 Å (6 O)", "Bader_charge_e": 0.58}], "trapped_electrons": {"of_the_highest_filled_level": "Sn with 5 O has 32% (and gains 1.02 e)"}}, "end_over_the_start_eV": {"r²SCAN": 0.31, "HSE06": 0.19, "DD-PBE0": 0.22, "HISS": 0.32, "HSE06, relaxed": 0.18}, "barrier_eV": {"r²SCAN": 1.34, "HSE06": 1.38, "DD-PBE0": 1.45, "HISS": 1.65, "HSE06, relaxed": 1.39}, "barrier's_range_across_methods": {"eV": 0.31, "percent_of_their_mean": 21}, "zero-point_change_eV": -0.09, "rates": {"100 °C": {"prefactor_THz": 2700.0, "log10_of_the_rate_per_second": {"r²SCAN": -2.7, "HSE06": -3.3, "DD-PBE0": -4.2, "HISS": -6.8, "HSE06, relaxed": -3.3}, "range_in_decades": 4.1, "H's_rate_over_D's": 5.7}, "250 °C": {"prefactor_THz": 570.0, "log10_of_the_rate_per_second": {"r²SCAN": 1.8, "HSE06": 1.4, "DD-PBE0": 0.8, "HISS": -1.1, "HSE06, relaxed": 1.4}, "range_in_decades": 2.9, "H's_rate_over_D's": 2.4}, "400 °C": {"prefactor_THz": 340.0, "log10_of_the_rate_per_second": {"r²SCAN": 4.5, "HSE06": 4.2, "DD-PBE0": 3.7, "HISS": 2.2, "HSE06, relaxed": 4.1}, "range_in_decades": 2.3, "H's_rate_over_D's": 1.9}}}, {"hop": "from H on metal to a hydroxyl", "saddles_on_the_way": 1, "H_moves_Å": [0.95], "film's_change": {"furthest_move": "O by 0.78 Å", "move_over_0.5_Å": "1 O and 1 Zn", "bonds_broken": "1 Sn–O and 1 Zn–O", "bonds_made": "1 Zn–O"}, "saddle": {"its_unstable_mode_moves_most": "H", "hydrogen": [{"nearest_O_Å": 1.386, "next_O_Å": 2.58, "between_those_O_Å": 2.97, "nearest_O's_metals": "Zn at 1.95 Å (4 O), Zn at 2.01 Å (5 O), Zn at 2.07 Å (5 O)", "its_metals": "Sn at 1.95 Å (5 O), Zn at 2.24 Å (5 O)", "Bader_charge_e": 0.04}], "atoms_within_3.5_Å_of_the_moving_H_xyz": "H 0.00 0.00 0.00; O -0.65 1.18 -0.34; Sn -0.22 -1.80 0.73; Zn -0.45 1.38 1.71; Zn -1.45 -0.03 -1.73; O -1.48 -0.33 2.08; O -1.83 -1.73 -0.67; Zn 0.74 2.50 -0.68; O 1.49 0.91 2.22; Zn 1.82 0.17 -2.39; O -0.07 0.19 -3.09; Al 2.47 -0.49 1.89; Zn -3.01 -0.58 0.77; O 2.38 1.66 -1.26; O 1.68 -2.09 1.77; O 0.89 -3.19 -0.37; O 0.80 3.14 1.18", "imaginary_wavenumber_cm⁻¹": 1190}, "end": {"hydrogen_is": "a hydroxyl", "hydrogen": [{"nearest_O_Å": 0.989, "next_O_Å": 2.75, "between_those_O_Å": 3.05, "nearest_O's_metals": "Zn at 2.01 Å (4 O), Zn at 2.09 Å (5 O), Zn at 2.15 Å (5 O)", "Bader_charge_e": 0.5}], "trapped_electrons": {"of_the_highest_filled_level": "Sn with 5 O has 27% (and gains 0.97 e)"}}, "end_over_the_start_eV": {"r²SCAN": 0.95, "HSE06": 0.85, "DD-PBE0": 0.89, "HISS": 1.03, "HSE06, relaxed": 0.83}, "barrier_eV": {"r²SCAN": 1.47, "HSE06": 1.52, "DD-PBE0": 1.59, "HISS": 1.77, "HSE06, relaxed": 1.52}, "barrier's_range_across_methods": {"eV": 0.29, "percent_of_their_mean": 19}, "zero-point_change_eV": -0.09, "rates": {"100 °C": {"prefactor_THz": 1100.0, "log10_of_the_rate_per_second": {"r²SCAN": -4.9, "HSE06": -5.5, "DD-PBE0": -6.4, "HISS": -8.8, "HSE06, relaxed": -5.5}, "range_in_decades": 4.0, "H's_rate_over_D's": 3.3}, "250 °C": {"prefactor_THz": 400.0, "log10_of_the_rate_per_second": {"r²SCAN": 0.4, "HSE06": -0.1, "DD-PBE0": -0.7, "HISS": -2.4, "HSE06, relaxed": -0.1}, "range_in_decades": 2.8, "H's_rate_over_D's": 2.1}, "400 °C": {"prefactor_THz": 270.0, "log10_of_the_rate_per_second": {"r²SCAN": 3.4, "HSE06": 3.0, "DD-PBE0": 2.5, "HISS": 1.2, "HSE06, relaxed": 3.0}, "range_in_decades": 2.2, "H's_rate_over_D's": 1.7}}}, {"hop": "H moves among the metals", "saddles_on_the_way": 2, "H_moves_Å": [3.25], "film's_change": {"furthest_move": "O by 1.49 Å", "move_over_0.5_Å": "8 O, 6 Zn and 1 Sn", "bonds_broken": "7 Zn–O", "bonds_made": "1 Sn–O and 5 Zn–O"}, "saddle": {"its_unstable_mode_moves_most": "H", "hydrogen": [{"nearest_O_Å": 2.099, "its_metals": "Sn at 1.69 Å (4 O)", "Bader_charge_e": -0.24}], "atoms_within_3.5_Å_of_the_moving_H_xyz": "H 0.00 0.00 0.00; Sn -0.19 -0.89 -1.42; O -1.63 1.23 -0.50; O 1.97 -0.88 -0.90; O 1.56 2.09 -0.41; O -1.18 -2.34 -0.42; Zn -1.21 -1.88 1.60; Al 2.64 0.74 -0.65; O 0.85 -1.61 2.18; Al -2.45 1.00 1.03; Zn -0.41 2.67 -0.89; O -2.21 -0.37 2.08; Zn 2.60 -1.58 1.07; O -1.48 -0.44 -2.96", "imaginary_wavenumber_cm⁻¹": 135}, "end": {"hydrogen_is": "H on metal", "hydrogen": [{"nearest_O_Å": 2.219, "its_metals": "Sn at 1.79 Å (5 O), Zn at 1.97 Å (4 O)", "Bader_charge_e": -0.43}]}, "end_over_the_start_eV": {"r²SCAN": 1.76, "HSE06": 1.73, "DD-PBE0": 1.74, "HISS": 1.75}, "barrier_eV": {"r²SCAN": 2.01, "HSE06": 1.86, "DD-PBE0": 1.84, "HISS": 1.78, "HSE06, relaxed": 1.87}, "barrier's_range_across_methods": {"eV": 0.23, "percent_of_their_mean": 12}, "zero-point_change_eV": 0.04, "rates": {"100 °C": {"prefactor_THz": 2.5, "log10_of_the_rate_per_second": {"r²SCAN": -14.7, "HSE06": -12.8, "DD-PBE0": -12.5, "HISS": -11.6, "HSE06, relaxed": -12.9}, "range_in_decades": 3.1, "H's_rate_over_D's": 1.0}, "250 °C": {"prefactor_THz": 3.6, "log10_of_the_rate_per_second": {"r²SCAN": -6.8, "HSE06": -5.4, "DD-PBE0": -5.2, "HISS": -4.6, "HSE06, relaxed": -5.5}, "range_in_decades": 2.2, "H's_rate_over_D's": 1.0}, "400 °C": {"prefactor_THz": 4.2, "log10_of_the_rate_per_second": {"r²SCAN": -2.4, "HSE06": -1.3, "DD-PBE0": -1.2, "HISS": -0.7, "HSE06, relaxed": -1.4}, "range_in_decades": 1.7, "H's_rate_over_D's": 1.0}}, "notes": ["At the end, relaxing in HSE06 led to another structure, with a move of 0.6 Å, so that has no value.", "In HISS there is little or no barrier back, so the end wouldn't last."]}]}], "note_on_the_runs": "A run of rough relaxations has up to four, with the time of all and the steps of the longest.", "run_times": ["rough r²SCAN relaxations of a search, in our DFT code, 41 runs (165 atoms): 381 to 2,216 s each on 4 vCPUs (AMD EPYC, Intel Xeon).", "rough r²SCAN bands, with their saddles and descents, in our DFT code, 53 runs (165 atoms): 185 to 4,987 s each on 4 vCPUs (AMD EPYC, Intel Xeon).", "r²SCAN saddle search and single point, in our DFT code, 4 runs (165 atoms): 216 to 605 s each on 8 vCPUs (AMD EPYC, Intel Xeon).", "single points in HSE06, DD-PBE0, HISS, with the search for lower states, in our DFT code, 6 runs (165 atoms): 43 to 53 s each on one H100.", "HSE06 saddle search and single point, in our DFT code, 3 runs (165 atoms): 32 to 36 s each on one H100.", "r²SCAN relaxation and single point, in our DFT code, 3 runs (165 atoms): 169 to 256 s each on 8 vCPUs (AMD EPYC, Intel Xeon).", "HSE06 relaxation and single point, in our DFT code, 3 runs (165 atoms): 25 to 33 s each on one H100.", "the whole cell's rough r²SCAN force constants, by finite differences, in our DFT code, 4 runs (165 atoms): 167 to 185 s each on one H100."]}